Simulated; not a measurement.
{"formula": "Fr4RbHg3F12", "space_group": "Im-3m", "property": "phonon spectrum", "method": {"name": "harmonic phonons by finite displacements in r²SCAN", "program": "The DFT code for the forces and phonopy 4.13 for the interpolation, with our own scripts for the force constants and sums", "known_error": "In our tests on crystals that r²SCAN makes magnetic metals, the highest optical frequency at Γ, without any longitudinal shift, was typically 4% from the measured one and at worst 19% (12 crystals), but it gave a stable ferromagnet (hcp Co) a large imaginary mode in two programs."}, "notes": ["The force constants are from frozen waves at 3 distinct wavevectors, on a superlattice that is at least 16 Å across.", "The electrons are smeared by 0.15 eV, which weakens any anomaly that comes from the Fermi surface.", "The sums over the modes are given whether or not the crystal survives to each temperature, and leave out anharmonicity, thermal expansion, the electrons' part and the spins' part.", "The k-points can move a metal's low modes far: in our tests a denser mesh raised one by half in one metal, and made a large imaginary one real in another.", "The spectrum is that of this magnetic state, and weak moments that the real metal lacks could hide an instability.", "An instability that the Fermi surface causes between the calculated wavevectors could be missed, as could a weak one to a uniform strain.", "The Debye temperature is that of a Debye spectrum with the same mean frequency, and can lie far from the usual one, which rests on the sound waves.", "The dispersion's lines are in the reciprocal axes of the conventional cell, and run from Γ up to the wave that doubles the primitive cell. A point with * is interpolated, which is least sure for the lowest branches, and can make a real mode imaginary.", "The vibrations are calculated without spin–orbit coupling, which can shift them with such heavy atoms.", "The remaining notes are on the crystal's structure and ground state.", "Nearly all the compounds of Fr from which the hull is built are copies of like elements' compounds, so a missing competing phase is likelier than usual.", "Without a U, r²SCAN can turn an insulating oxide or halide with moments into a metal.", "r²SCAN can give a metal moments that are too large, or that the real one lacks, and can choose the wrong order."], "caution": "Some of these results are doubtful; see the notes after them.", "values": {"has_imaginary_modes": false, "highest_frequency_cm-1": 488, "optical_frequencies_at_gamma_cm-1": [35, 35, 38, 42, 42, 42, 45, 45, 45, 47, 47, 47, 53, 53, 53, 58, 58, 58, 88, 88, 88, 99, 99, 99, 106, 106, 106, 115, 115, 115, 119, 119, 119, 122, 122, 122, 142, 142, 142, 143, 143, 143, 171, 171, 171, 171, 211, 211, 302, 302, 302, 337, 337, 423, 457, 457, 457], "frequencies_at_zone_boundary_cm-1": {"N": [27, 29, 30, 30, 38, 40, 40, 40, 41, 41, 41, 45, 48, 48, 61, 65, 65, 67, 68, 72, 74, 74, 75, 76, 80, 85, 100, 102, 105, 110, 113, 113, 118, 119, 121, 123, 123, 124, 127, 128, 131, 131, 132, 137, 158, 166, 167, 170, 198, 232, 245, 247, 254, 302, 332, 333, 351, 458, 458, 482], "H": [35, 35, 35, 36, 36, 36, 42, 42, 42, 45, 45, 45, 47, 47, 47, 47, 47, 48, 52, 52, 52, 78, 78, 78, 102, 102, 102, 111, 111, 111, 116, 116, 116, 117, 117, 117, 128, 128, 128, 135, 135, 135, 139, 139, 139, 188, 188, 191, 191, 191, 229, 302, 302, 302, 324, 324, 393, 459, 459, 459]}, "dispersion_cm-1": {"(ζ, 0, 0)": {"ζ = 0": [0, 0, 0, 35, 35, 38, 42, 42, 42, 45, 45, 45, 47, 47, 47, 53, 53, 53, 58, 58, 58, 88, 88, 88, 99, 99, 99, 106, 106, 106, 115, 115, 115, 119, 119, 119, 122, 122, 122, 142, 142, 142, 143, 143, 143, 171, 171, 171, 171, 211, 211, 302, 302, 302, 337, 337, 423, 457, 457, 457], "ζ = 1/2*": [22, 22, 35, 36, 37, 38, 39, 39, 41, 44, 44, 44, 45, 45, 50, 50, 55, 68, 68, 70, 70, 72, 72, 82, 83, 101, 101, 106, 106, 111, 113, 114, 114, 115, 123, 124, 124, 127, 127, 128, 134, 134, 141, 141, 153, 153, 181, 181, 187, 209, 245, 247, 302, 302, 329, 334, 377, 458, 458, 473], "ζ = 1": [35, 35, 35, 36, 36, 36, 42, 42, 42, 45, 45, 45, 47, 47, 47, 47, 47, 48, 52, 52, 52, 78, 78, 78, 102, 102, 102, 111, 111, 111, 116, 116, 116, 117, 117, 117, 128, 128, 128, 135, 135, 135, 139, 139, 139, 188, 188, 191, 191, 191, 229, 302, 302, 302, 324, 324, 393, 459, 459, 459]}, "(ζ, ζ, 0)": {"ζ = 0": [0, 0, 0, 35, 35, 38, 42, 42, 42, 45, 45, 45, 47, 47, 47, 53, 53, 53, 58, 58, 58, 88, 88, 88, 99, 99, 99, 106, 106, 106, 115, 115, 115, 119, 119, 119, 122, 122, 122, 142, 142, 142, 143, 143, 143, 171, 171, 171, 171, 211, 211, 302, 302, 302, 337, 337, 423, 457, 457, 457], "ζ = 1/4*": [16, 18, 32, 35, 36, 39, 39, 41, 41, 43, 44, 45, 45, 51, 54, 55, 60, 61, 63, 63, 67, 78, 81, 81, 87, 93, 101, 102, 105, 111, 112, 112, 119, 120, 120, 122, 124, 125, 130, 135, 135, 136, 137, 141, 141, 169, 171, 173, 186, 215, 221, 282, 285, 302, 333, 335, 384, 457, 457, 474], "ζ = 1/2": [27, 29, 30, 30, 38, 40, 40, 40, 41, 41, 41, 45, 48, 48, 61, 65, 65, 67, 68, 72, 74, 74, 75, 76, 80, 85, 100, 102, 105, 110, 113, 113, 118, 119, 121, 123, 123, 124, 127, 128, 131, 131, 132, 137, 158, 166, 167, 170, 198, 232, 245, 247, 254, 302, 332, 333, 351, 458, 458, 482]}, "(ζ, ζ, ζ)": {"ζ = 0": [0, 0, 0, 35, 35, 38, 42, 42, 42, 45, 45, 45, 47, 47, 47, 53, 53, 53, 58, 58, 58, 88, 88, 88, 99, 99, 99, 106, 106, 106, 115, 115, 115, 119, 119, 119, 122, 122, 122, 142, 142, 142, 143, 143, 143, 171, 171, 171, 171, 211, 211, 302, 302, 302, 337, 337, 423, 457, 457, 457], "ζ = 1/2*": [31, 31, 31, 36, 36, 36, 38, 38, 38, 38, 38, 45, 62, 62, 62, 67, 67, 67, 72, 72, 72, 75, 75, 83, 83, 83, 87, 90, 112, 112, 113, 113, 113, 120, 120, 120, 123, 123, 123, 128, 128, 128, 129, 129, 161, 161, 161, 170, 235, 235, 235, 253, 253, 253, 331, 331, 331, 458, 458, 488], "ζ = 1": [35, 35, 35, 36, 36, 36, 42, 42, 42, 45, 45, 45, 47, 47, 47, 47, 47, 48, 52, 52, 52, 78, 78, 78, 102, 102, 102, 111, 111, 111, 116, 116, 116, 117, 117, 117, 128, 128, 128, 135, 135, 135, 139, 139, 139, 188, 188, 191, 191, 191, 229, 302, 302, 302, 324, 324, 393, 459, 459, 459]}}, "density_of_states": {"bin_width_cm-1": 25, "percent_of_modes": [1, 21, 15, 8, 17, 12, 5, 2, 2, 2, 1, 2, 1, 4, 1, 0, 0, 0, 4, 1]}, "mean_frequency_cm-1": 135, "mean_frequency_by_element_cm-1": {"Fr": 41, "Rb": 115, "Hg": 104, "F": 177}, "debye_temperature_of_the_mean_frequency_K": 260, "widest_gap_cm-1": 34, "branch_groups": [{"branches": 54, "range_cm-1": [0, 302], "kinetic_energy_percent": {"F": 56, "Fr": 22, "Hg": 16}}, {"branches": 3, "range_cm-1": [324, 423], "kinetic_energy_percent": {"F": 99}}, {"branches": 3, "range_cm-1": [457, 488], "kinetic_energy_percent": {"F": 88, "Hg": 11}}], "zero_point_energy_meV_per_atom": 25.2, "vibrational_free_energy_meV_per_atom": {"50 K": 23, "100 K": 16, "200 K": -13, "298 K": -53, "600 K": -218, "1000 K": -496}, "vibrational_entropy_J_per_K_mol_atoms": {"50 K": 9.2, "100 K": 19.9, "200 K": 34.2, "298 K": 43.4, "600 K": 60.3, "1000 K": 73.0}, "isochoric_heat_capacity_J_per_K_mol_atoms": {"50 K": 12.3, "100 K": 18.4, "200 K": 22.4, "298 K": 23.6, "600 K": 24.6, "1000 K": 24.8}, "isochoric_specific_heat_at_298_K_J_per_g_K": 0.262, "mean_on_site_force_constant_N_per_m": {"Fr": 25, "Rb": 75, "Hg": 211, "F": 50}, "rms_displacement_along_one_axis_at_298_K_Å": {"Fr": 0.156, "Rb": 0.114, "Hg": 0.107, "F": 0.193}, "rms_displacement_along_one_axis_at_0_K_Å": {"Fr": 0.045, "Rb": 0.045, "Hg": 0.035, "F": 0.086}}, "structure": {"cell": {"a": 9.431}, "sites": [["Fr", "8c", 0.25, 0.25, 0.25], ["Rb", "2a", 0, 0, 0], ["Hg", "6b", 0, 0.5, 0.5], ["F", "12d", 0.25, 0, 0.5], ["F", "12e", 0.2774, 0, 0]], "relaxed_in": "r²SCAN", "starting_structure": "a guess, made by putting other elements into another crystal's structure, with its cell estimated from like compounds, by learned potentials and a fit to DFT's volumes"}, "ground_state": {"method": "r²SCAN", "program": "dft", "energy_above_hull_meV_per_atom": 0, "magnetic_order": "ferromagnetic", "kind_of_order_is_decided_in_this_method": false}, "notes_on_the_results": {"notes": ["The zone's boundary is listed only where a wave doubles the cell. The softest mode there has 60% of its kinetic energy on Fr, 30% on Hg and 11% on F, and moves the atoms mostly across the wavevector. Fr moves furthest.", "It's calculated as a metal, without LO–TO splitting, so if the real crystal has a gap, the top of each band of modes may be too low.", "The forces are those of its calculated ferromagnetic order at 0 K.", "The remaining notes are on the crystal's structure and ground state.", "The ground state's Fermi level lies about 0.2 eV below a gap of about 2.7 eV, with 1 hole between them for every 20 atoms. A functional without exact exchange, or a high symmetry, can spread out a carrier that the real crystal traps."]}, "run_times": {"this_property": ["r²SCAN single point (20 atoms, 128 k-points, spin-polarised): 2.2 min on 4 vCPUs (Intel Xeon).", "r²SCAN single point, 19 runs (spin-polarised): from 1.9 min (20 atoms, 128 k-points) to 25 min (40 atoms, 64 k-points) on 16 vCPUs, summing to 3.3 h.", "phonopy, phonon spectrum and thermal properties from given force constants (20 atoms): 2 s on 4 vCPUs (AMD EPYC).", "phonopy, phonon density of states from given force constants (20 atoms): 2 s on 4 vCPUs (AMD EPYC).", "phonopy, phonon dispersion from given force constants (20 atoms): 1 s on 4 vCPUs (AMD EPYC).", "Together these used 53 vCPU-hours."]}}